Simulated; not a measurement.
{"series": "Single impacts of Xe at 6.8 eV on bare Pt(111), at 30° from the normal", "what_changes": "the aim, and with it the azimuth", "about": "These values are gathered from the members' own records, and the series may have further members that aren't given here. A pair of members is compared in the methods that have both. The methods disagree on it if two put it in opposite orders, each by more than any stated margin, and it's otherwise too close to tell if one is within that margin. Signs are counted likewise. A percentage is null where the mean size is within the margin. Agreement between methods doesn't show that they're right.", "quantities": [{"quantity": "the share of its energy that the projectile takes away, in %", "methods_and_checks": ["Each value is from one trajectory of a neutral atom into a slab at rest, by Born–Oppenheimer dynamics in VASP in the functional that is named. In r²SCAN this method passed our check against measured scattering and trapping of noble gases on Pt and W, which doesn't test damage or sputtering. The periodic cells are small, which can change what leaves and the damage. Such cells were tested against much larger ones with Ar, on a learned potential. Where either cell lost an atom off its top, both lost as many in about 70%. The counts of broken bonds differed by 28% of their mean. Bonds are judged by distance."], "members": [{"member": "point 1 of an evenly scattered sequence", "note": "In r²SCAN: The Xe is reflected, and keeps 1.94 eV (28.6% of its energy). Nothing else leaves within 341 fs. No bond is left broken or new.", "r²SCAN": 28.6}, {"member": "point 2 of an evenly scattered sequence", "note": "In r²SCAN: The Xe is reflected, and keeps 2.08 eV (30.6% of its energy). Nothing else leaves within 370 fs. No bond is left broken or new.", "r²SCAN": 30.6}, {"member": "point 3 of an evenly scattered sequence", "note": "In r²SCAN: The Xe is reflected, and keeps 2.45 eV (36.0% of its energy). Nothing else leaves within 372 fs. No bond is left broken or new.", "r²SCAN": 36.0}, {"member": "point 4 of an evenly scattered sequence", "note": "In r²SCAN: The Xe is reflected, and keeps 1.89 eV (27.8% of its energy). Nothing else leaves within 418 fs. No bond is left broken or new.", "r²SCAN": 27.8}, {"member": "point 5 of an evenly scattered sequence", "note": "In r²SCAN: The Xe is reflected, and keeps 2.59 eV (38.1% of its energy). Nothing else leaves within 405 fs. No bond is left broken or new.", "r²SCAN": 38.1}, {"member": "point 6 of an evenly scattered sequence", "note": "In r²SCAN: The Xe is reflected, and keeps 3.37 eV (49.5% of its energy). Nothing else leaves within 403 fs. No bond is left broken or new.", "r²SCAN": 49.5}, {"member": "point 7 of an evenly scattered sequence", "note": "In r²SCAN: The Xe is reflected, and keeps 3.23 eV (47.6% of its energy). Nothing else leaves within 395 fs. No bond is left broken or new.", "r²SCAN": 47.6}, {"member": "point 8 of an evenly scattered sequence", "note": "In r²SCAN: The Xe is reflected, and keeps 2.45 eV (36.1% of its energy). Nothing else leaves within 407 fs. No bond is left broken or new.", "r²SCAN": 36.1}, {"member": "point 9 of an evenly scattered sequence", "note": "In r²SCAN: The Xe is reflected, and keeps 2.85 eV (41.9% of its energy). Nothing else leaves within 417 fs. No bond is left broken or new.", "r²SCAN": 41.9}, {"member": "point 10 of an evenly scattered sequence", "note": "In r²SCAN: The Xe is reflected, and keeps 2.05 eV (30.1% of its energy). Nothing else leaves within 406 fs. No bond is left broken or new.", "r²SCAN": 30.1}, {"member": "point 11 of an evenly scattered sequence", "note": "In r²SCAN: The Xe is reflected, and keeps 2.26 eV (33.3% of its energy). Nothing else leaves within 390 fs. No bond is left broken or new.", "r²SCAN": 33.3}, {"member": "point 12 of an evenly scattered sequence", "note": "In r²SCAN: The Xe is reflected, and keeps 2.77 eV (40.7% of its energy). Nothing else leaves within 393 fs. No bond is left broken or new.", "r²SCAN": 40.7}, {"member": "point 13 of an evenly scattered sequence", "note": "In r²SCAN: The Xe is reflected, and keeps 2.75 eV (40.5% of its energy). Nothing else leaves within 420 fs. No bond is left broken or new.", "r²SCAN": 40.5}, {"member": "point 14 of an evenly scattered sequence", "note": "In r²SCAN: The Xe is reflected, and keeps 2.86 eV (42.1% of its energy). Nothing else leaves within 383 fs. No bond is left broken or new.", "r²SCAN": 42.1}, {"member": "point 15 of an evenly scattered sequence", "note": "In r²SCAN: The Xe is reflected, and keeps 1.95 eV (28.7% of its energy). Nothing else leaves within 346 fs. No bond is left broken or new.", "r²SCAN": 28.7}, {"member": "point 16 of an evenly scattered sequence", "note": "In r²SCAN: The Xe is reflected, and keeps 2.88 eV (42.4% of its energy). Nothing else leaves within 420 fs. No bond is left broken or new.", "r²SCAN": 42.4}, {"member": "point 17 of an evenly scattered sequence", "note": "In r²SCAN: The Xe is reflected, and keeps 2.48 eV (36.4% of its energy). Nothing else leaves within 377 fs. No bond is left broken or new.", "r²SCAN": 36.4}, {"member": "point 18 of an evenly scattered sequence", "note": "In r²SCAN: The Xe is reflected, and keeps 2.16 eV (31.8% of its energy). Nothing else leaves within 384 fs. No bond is left broken or new.", "r²SCAN": 31.8}, {"member": "point 19 of an evenly scattered sequence", "note": "In r²SCAN: The Xe is reflected, and keeps 2.39 eV (35.2% of its energy). Nothing else leaves within 403 fs. No bond is left broken or new.", "r²SCAN": 35.2}, {"member": "point 20 of an evenly scattered sequence", "note": "In r²SCAN: The Xe is reflected, and keeps 1.81 eV (26.6% of its energy). Nothing else leaves within 376 fs. No bond is left broken or new.", "r²SCAN": 26.6}, {"member": "point 21 of an evenly scattered sequence", "note": "In r²SCAN: The Xe is reflected, and keeps 3.42 eV (50.3% of its energy). Nothing else leaves within 414 fs. No bond is left broken or new.", "r²SCAN": 50.3}, {"member": "point 22 of an evenly scattered sequence", "note": "In r²SCAN: The Xe is reflected, and keeps 3.36 eV (49.3% of its energy). Nothing else leaves within 399 fs. No bond is left broken or new.", "r²SCAN": 49.3}, {"member": "point 23 of an evenly scattered sequence", "note": "In r²SCAN: The Xe is reflected, and keeps 2.52 eV (37.0% of its energy). Nothing else leaves within 419 fs. No bond is left broken or new.", "r²SCAN": 37.0}, {"member": "point 24 of an evenly scattered sequence", "note": "In r²SCAN: The Xe is reflected, and keeps 2.20 eV (32.4% of its energy). Nothing else leaves within 372 fs. No bond is left broken or new.", "r²SCAN": 32.4}]}, {"quantity": "the projectile's greatest depth beneath the host's highest atom, in Å", "methods_and_checks": ["Each value is from one trajectory of a neutral atom into a slab at rest, by Born–Oppenheimer dynamics in VASP in the functional that is named. In r²SCAN this method passed our check against measured scattering and trapping of noble gases on Pt and W, which doesn't test damage or sputtering."], "members": [{"member": "point 1 of an evenly scattered sequence", "r²SCAN": -1.84}, {"member": "point 2 of an evenly scattered sequence", "r²SCAN": -1.6}, {"member": "point 3 of an evenly scattered sequence", "r²SCAN": -1.64}, {"member": "point 4 of an evenly scattered sequence", "r²SCAN": -1.59}, {"member": "point 5 of an evenly scattered sequence", "r²SCAN": -1.77}, {"member": "point 6 of an evenly scattered sequence", "r²SCAN": -1.95}, {"member": "point 7 of an evenly scattered sequence", "r²SCAN": -1.8}, {"member": "point 8 of an evenly scattered sequence", "r²SCAN": -1.61}, {"member": "point 9 of an evenly scattered sequence", "r²SCAN": -1.71}, {"member": "point 10 of an evenly scattered sequence", "r²SCAN": -1.67}, {"member": "point 11 of an evenly scattered sequence", "r²SCAN": -1.74}, {"member": "point 12 of an evenly scattered sequence", "r²SCAN": -1.89}, {"member": "point 13 of an evenly scattered sequence", "r²SCAN": -1.72}, {"member": "point 14 of an evenly scattered sequence", "r²SCAN": -1.62}, {"member": "point 15 of an evenly scattered sequence", "r²SCAN": -1.85}, {"member": "point 16 of an evenly scattered sequence", "r²SCAN": -1.7}, {"member": "point 17 of an evenly scattered sequence", "r²SCAN": -1.63}, {"member": "point 18 of an evenly scattered sequence", "r²SCAN": -1.82}, {"member": "point 19 of an evenly scattered sequence", "r²SCAN": -1.7}, {"member": "point 20 of an evenly scattered sequence", "r²SCAN": -1.72}, {"member": "point 21 of an evenly scattered sequence", "r²SCAN": -1.9}, {"member": "point 22 of an evenly scattered sequence", "r²SCAN": -1.84}, {"member": "point 23 of an evenly scattered sequence", "r²SCAN": -1.62}, {"member": "point 24 of an evenly scattered sequence", "r²SCAN": -1.66}]}, {"quantity": "the greatest kinetic energy of any of the slab's atoms, in eV", "methods_and_checks": ["Each value is from one trajectory of a neutral atom into a slab at rest, by Born–Oppenheimer dynamics in VASP in the functional that is named. In r²SCAN this method passed our check against measured scattering and trapping of noble gases on Pt and W, which doesn't test damage or sputtering."], "members": [{"member": "point 1 of an evenly scattered sequence", "r²SCAN": 3.29}, {"member": "point 2 of an evenly scattered sequence", "r²SCAN": 2.31}, {"member": "point 3 of an evenly scattered sequence", "r²SCAN": 1.79}, {"member": "point 4 of an evenly scattered sequence", "r²SCAN": 1.94}, {"member": "point 5 of an evenly scattered sequence", "r²SCAN": 2.16}, {"member": "point 6 of an evenly scattered sequence", "r²SCAN": 2.19}, {"member": "point 7 of an evenly scattered sequence", "r²SCAN": 1.76}, {"member": "point 8 of an evenly scattered sequence", "r²SCAN": 1.44}, {"member": "point 9 of an evenly scattered sequence", "r²SCAN": 1.44}, {"member": "point 10 of an evenly scattered sequence", "r²SCAN": 2.35}, {"member": "point 11 of an evenly scattered sequence", "r²SCAN": 2.63}, {"member": "point 12 of an evenly scattered sequence", "r²SCAN": 2.62}, {"member": "point 13 of an evenly scattered sequence", "r²SCAN": 1.1}, {"member": "point 14 of an evenly scattered sequence", "r²SCAN": 1.32}, {"member": "point 15 of an evenly scattered sequence", "r²SCAN": 3.31}, {"member": "point 16 of an evenly scattered sequence", "r²SCAN": 1.12}, {"member": "point 17 of an evenly scattered sequence", "r²SCAN": 1.84}, {"member": "point 18 of an evenly scattered sequence", "r²SCAN": 2.94}, {"member": "point 19 of an evenly scattered sequence", "r²SCAN": 1.93}, {"member": "point 20 of an evenly scattered sequence", "r²SCAN": 2.98}, {"member": "point 21 of an evenly scattered sequence", "r²SCAN": 1.94}, {"member": "point 22 of an evenly scattered sequence", "r²SCAN": 1.81}, {"member": "point 23 of an evenly scattered sequence", "r²SCAN": 1.35}, {"member": "point 24 of an evenly scattered sequence", "r²SCAN": 1.86}]}, {"quantity": "the potential energy at the step with the greatest force on the projectile, in eV", "methods_and_checks": ["Single points in VASP on structures from one r²SCAN trajectory for each member, counted from the slab at rest and the projectile far away. All the methods share those structures, and what an impact leaves is partly chance, so their agreement doesn't make a jump between members a trend. No such energy has been checked against a measurement."], "members": [{"member": "point 1 of an evenly scattered sequence", "r²SCAN": 4.29, "r²SCAN+rVV10": 3.96, "PBEsol": 3.73, "RPBE": 5.13}, {"member": "point 2 of an evenly scattered sequence", "r²SCAN": 4.39, "r²SCAN+rVV10": 4.04, "PBEsol": 3.66, "RPBE": 5.34}, {"member": "point 3 of an evenly scattered sequence", "r²SCAN": 3.85, "r²SCAN+rVV10": 3.5, "PBEsol": 3.14, "RPBE": 4.78}, {"member": "point 4 of an evenly scattered sequence", "r²SCAN": 3.93, "r²SCAN+rVV10": 3.58, "PBEsol": 3.21, "RPBE": 4.91}, {"member": "point 5 of an evenly scattered sequence", "r²SCAN": 3.5, "r²SCAN+rVV10": 3.17, "PBEsol": 2.92, "RPBE": 4.34}, {"member": "point 6 of an evenly scattered sequence", "r²SCAN": 3.24, "r²SCAN+rVV10": 2.92, "PBEsol": 2.76, "RPBE": 4.04}, {"member": "point 7 of an evenly scattered sequence", "r²SCAN": 3.24, "r²SCAN+rVV10": 2.91, "PBEsol": 2.67, "RPBE": 4.05}, {"member": "point 8 of an evenly scattered sequence", "r²SCAN": 3.89, "r²SCAN+rVV10": 3.54, "PBEsol": 3.17, "RPBE": 4.83}, {"member": "point 9 of an evenly scattered sequence", "r²SCAN": 2.96, "r²SCAN+rVV10": 2.63, "PBEsol": 2.37, "RPBE": 3.76}, {"member": "point 10 of an evenly scattered sequence", "r²SCAN": 3.84, "r²SCAN+rVV10": 3.5, "PBEsol": 3.19, "RPBE": 4.74}, {"member": "point 11 of an evenly scattered sequence", "r²SCAN": 4.03, "r²SCAN+rVV10": 3.69, "PBEsol": 3.39, "RPBE": 4.92}, {"member": "point 12 of an evenly scattered sequence", "r²SCAN": 3.68, "r²SCAN+rVV10": 3.36, "PBEsol": 3.17, "RPBE": 4.5}, {"member": "point 13 of an evenly scattered sequence", "r²SCAN": 2.55, "r²SCAN+rVV10": 2.22, "PBEsol": 2.0, "RPBE": 3.33}, {"member": "point 14 of an evenly scattered sequence", "r²SCAN": 3.64, "r²SCAN+rVV10": 3.28, "PBEsol": 2.91, "RPBE": 4.59}, {"member": "point 15 of an evenly scattered sequence", "r²SCAN": 4.33, "r²SCAN+rVV10": 4.0, "PBEsol": 3.77, "RPBE": 5.18}, {"member": "point 16 of an evenly scattered sequence", "r²SCAN": 2.56, "r²SCAN+rVV10": 2.23, "PBEsol": 2.01, "RPBE": 3.33}, {"member": "point 17 of an evenly scattered sequence", "r²SCAN": 3.88, "r²SCAN+rVV10": 3.53, "PBEsol": 3.16, "RPBE": 4.84}, {"member": "point 18 of an evenly scattered sequence", "r²SCAN": 4.12, "r²SCAN+rVV10": 3.79, "PBEsol": 3.54, "RPBE": 4.98}, {"member": "point 19 of an evenly scattered sequence", "r²SCAN": 3.49, "r²SCAN+rVV10": 3.15, "PBEsol": 2.85, "RPBE": 4.36}, {"member": "point 20 of an evenly scattered sequence", "r²SCAN": 4.3, "r²SCAN+rVV10": 3.96, "PBEsol": 3.65, "RPBE": 5.2}, {"member": "point 21 of an evenly scattered sequence", "r²SCAN": 3.15, "r²SCAN+rVV10": 2.83, "PBEsol": 2.65, "RPBE": 3.94}, {"member": "point 22 of an evenly scattered sequence", "r²SCAN": 3.15, "r²SCAN+rVV10": 2.83, "PBEsol": 2.61, "RPBE": 3.95}, {"member": "point 23 of an evenly scattered sequence", "r²SCAN": 3.85, "r²SCAN+rVV10": 3.5, "PBEsol": 3.13, "RPBE": 4.78}, {"member": "point 24 of an evenly scattered sequence", "r²SCAN": 3.65, "r²SCAN+rVV10": 3.29, "PBEsol": 2.94, "RPBE": 4.61}], "agreement": {"margin": 0.2, "all methods": {"on_each_member's_sign": {"agree": 24, "disagree": 0}, "on_each_pair's_order": {"agree": 202, "disagree": 0, "too_close_to_tell": 74}}, "r²SCAN+rVV10 against r²SCAN": {"on_each_member's_sign": {"agree": 24, "disagree": 0}, "on_each_pair's_order": {"agree": 217, "disagree": 0, "too_close_to_tell": 59}, "mean_difference": -0.338, "mean_absolute_difference_as_percent_of_the_mean_size": 9.3, "mean_absolute_difference_in_changes_between_members_as_percent_of_their_mean_size": 2.4}, "PBEsol against r²SCAN": {"on_each_member's_sign": {"agree": 24, "disagree": 0}, "on_each_pair's_order": {"agree": 209, "disagree": 0, "too_close_to_tell": 67}, "mean_difference": -0.621, "mean_absolute_difference_as_percent_of_the_mean_size": 17.0, "mean_absolute_difference_in_changes_between_members_as_percent_of_their_mean_size": 16.1}, "RPBE against r²SCAN": {"on_each_member's_sign": {"agree": 24, "disagree": 0}, "on_each_pair's_order": {"agree": 211, "disagree": 0, "too_close_to_tell": 65}, "mean_difference": 0.872, "mean_absolute_difference_as_percent_of_the_mean_size": 23.9, "mean_absolute_difference_in_changes_between_members_as_percent_of_their_mean_size": 13.1}}}]}